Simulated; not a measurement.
{"material": "amorphous As₂₁Si₁₀Se₄₂.₈Te₂₆.₂", "family": "chalcogenide glasses", "design": {"Ge": 0, "As": 21, "Sb": 0, "Si": 10, "Ga": 0, "chalcogens": {"Se": 62, "Te": 38}}, "nominal_atomic_percent": {"As": 21, "Si": 10, "Se": 42.78, "Te": 26.22}, "method": "One small cell of this glass, which a learned potential quenched from the melt. r²SCAN-D3 in the DFT code relaxed the atoms without spin, in a cell whose volume the potential had set, and HSE06 was run on the result. A gap lies between a cell's highest filled and lowest empty levels at Γ. The gap without tail states leaves about four orbitals per hundred atoms out of each band. The formation energy is from the elements' crystals, with no correction. The quench is many orders of magnitude faster than any real melt's, and the glass has no hydrogen or pores, so a deposited film may be denser or lighter. This composition may crystallise or unmix when it is really melted. In tests r²SCAN-D3 lowered the potential's resting cells by 20 to 75 meV/atom, so the potential's structures are approximate.", "check_against_measurements": "None of these values has been checked against measurements.", "atoms_in_the_cell": {"As": 16, "Se": 33, "Si": 8, "Te": 20}, "shows_crystalline_order": false, "formation_energy_ev_per_atom": -0.099, "r2scan_gap_ev": 0.932, "r2scan_gap_without_tail_states_ev": 1.426, "hse06_gap_ev": 1.372, "hse06_gap_without_tail_states_ev": 1.886, "relaxation": {"converged": true, "steps": 21, "energy_change_ev": -2.782, "largest_force_left_ev_per_angstrom": 0.051}, "structure_from_the_learned_potential": {"cubic_cell_side_angstrom": 13.599, "positions_angstrom": {"As": [[11.114, 13.199, 7.487], [2.7, 12.448, 5.739], [10.006, 0.734, 12.216], [9.163, 0.613, 1.02], [6.922, 11.562, 3.677], [2.765, 8.831, 6.535], [0.44, 5.278, 8.438], [12.779, 0.335, 2.332], [0.954, 11.238, 3.995], [9.416, 10.347, 5.627], [12.706, 8.556, 1.094], [1.409, 3.291, 1.455], [10.969, 3.252, 7.819], [1.176, 7.809, 2.244], [12.109, 11.216, 12.484], [7.95, 3.4, 12.422]], "Se": [[9.167, 8.488, 9.283], [13.451, 13.564, 8.061], [12.554, 12.507, 4.294], [9.271, 12.069, 3.936], [10.235, 2.888, 5.541], [4.345, 3.478, 5.982], [10.321, 3.081, 12.135], [1.817, 6.796, 0.139], [4.156, 10.549, 5.587], [11.081, 11.547, 9.247], [10.975, 6.583, 5.97], [7.095, 1.363, 5.829], [11.418, 8.974, 3.106], [0.039, 10.753, 0.704], [0.149, 6.003, 3.489], [3.92, 0.095, 7.669], [6.856, 3.757, 8.715], [4.702, 4.829, 12.547], [7.925, 11.512, 7.175], [5.475, 7.446, 1.17], [6.667, 11.246, 1.295], [12.9, 7.437, 8.535], [9.084, 8.666, 13.107], [6.008, 7.877, 11.013], [7.847, 2.675, 1.122], [7.358, 5.334, 5.243], [7.562, 11.273, 10.783], [10.808, 1.712, 2.352], [3.512, 3.419, 9.508], [9.992, 1.285, 8.788], [3.925, 0.178, 4.11], [8.363, 5.744, 12.97], [10.091, 5.417, 2.783]], "Si": [[3.828, 5.915, 0.757], [7.966, 9.053, 11.144], [6.581, 3.515, 6.441], [11.609, 6.802, 3.773], [6.227, 6.496, 12.824], [8.952, 10.757, 9.042], [4.808, 1.237, 5.93], [9.618, 5.008, 4.985]], "Te": [[3.503, 4.329, 2.658], [0.825, 10.702, 9.782], [13.459, 8.302, 10.844], [0.466, 2.207, 3.672], [4.096, 11.212, 1.458], [0.258, 2.178, 6.955], [12.566, 0.21, 12.408], [3.22, 9.576, 9.054], [2.246, 0.922, 0.641], [3.692, 10.473, 12.459], [7.506, 9.093, 4.35], [9.079, 4.986, 8.775], [9.786, 11.097, 0.187], [4.99, 1.391, 0.831], [2.939, 5.863, 9.039], [1.56, 2.416, 10.849], [5.642, 0.668, 11.865], [0.343, 9.739, 6.032], [13.325, 4.471, 10.831], [3.324, 12.906, 11.192]]}}, "structure_relaxed_by_dft": {"cubic_cell_side_angstrom": 13.599, "positions_angstrom": {"As": [[11.159, 13.389, 7.567], [2.501, 12.017, 5.836], [10.058, 0.709, 12.295], [9.941, 0.58, 1.19], [6.807, 11.403, 3.85], [1.946, 8.595, 6.626], [0.521, 5.369, 8.38], [13.453, 0.592, 2.526], [0.668, 11.272, 4.254], [9.316, 10.447, 5.582], [12.851, 8.722, 1.135], [1.376, 4.06, 2.159], [11.155, 3.633, 7.684], [1.35, 8.064, 2.325], [12.057, 11.213, 12.519], [7.886, 3.202, 12.86]], "Se": [[9.202, 8.702, 8.966], [0.01, 13.111, 7.803], [12.486, 12.911, 4.356], [9.153, 12.01, 3.748], [10.387, 2.835, 5.529], [4.46, 3.187, 5.914], [10.166, 3.097, 12.182], [1.737, 6.851, 0.242], [3.42, 9.823, 5.209], [10.786, 11.895, 9.414], [10.719, 6.667, 5.842], [7.084, 1.153, 5.08], [11.283, 8.993, 2.938], [13.549, 10.985, 0.824], [0.351, 6.546, 3.94], [4.758, 0.017, 8.01], [7.284, 3.211, 8.244], [4.556, 4.916, 12.542], [7.875, 11.799, 7.055], [5.49, 7.743, 0.877], [6.337, 11.578, 1.519], [12.525, 7.142, 8.74], [9.194, 8.689, 12.831], [6.37, 7.374, 10.743], [7.997, 1.929, 1.399], [7.447, 5.009, 4.74], [7.227, 11.106, 10.611], [11.629, 2.082, 2.022], [3.406, 3.742, 8.954], [10.692, 1.66, 8.965], [3.789, 13.383, 4.348], [8.183, 5.464, 0.006], [10.529, 5.303, 2.66]], "Si": [[3.85, 6.146, 0.747], [7.995, 8.982, 10.889], [6.748, 3.212, 5.988], [11.686, 6.926, 3.78], [6.267, 6.392, 12.796], [8.764, 10.946, 8.916], [4.97, 0.881, 6.036], [9.731, 4.873, 4.765]], "Te": [[3.776, 4.863, 2.876], [0.503, 10.403, 9.997], [13.258, 8.021, 11.032], [0.97, 2.368, 4.139], [3.806, 11.008, 1.574], [0.945, 1.813, 7.634], [12.603, 0.181, 12.308], [2.886, 9.768, 8.848], [1.925, 2.253, 0.292], [3.947, 10.216, 12.57], [7.507, 8.893, 4.505], [9.026, 4.996, 8.507], [9.674, 11.026, 0.137], [4.547, 1.444, 0.771], [2.845, 6.158, 9.337], [1.635, 2.306, 10.419], [4.986, 0.816, 11.724], [13.259, 9.873, 6.236], [13.416, 4.322, 10.711], [3.012, 12.516, 11.381]]}}, "run_times": ["a learned potential's quench at 0.5 K/ps in LAMMPS, 4 melts to a run, 4 runs (400 to 401 atoms): 5,576 to 8,254 s each on 4 vCPUs (AMD EPYC).", "a learned potential's quench of 6 small cells in LAMMPS (79 atoms): 217 s on 4 vCPUs (AMD EPYC).", "r²SCAN-D3 relaxation, 6 runs (77 to 83 atoms): 115 to 254 s each on 16 vCPUs (AMD EPYC, Intel Xeon).", "r²SCAN-D3 single point, 6 runs (77 to 83 atoms): 11 to 36 s each on 16 vCPUs (AMD EPYC).", "HSE06 single point, 6 runs (77 to 83 atoms): 24 to 56 s each on 16 vCPUs (AMD EPYC)."]}